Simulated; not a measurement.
{"property": "nucleation of a metal on a surface: a small cluster, flat against heaped", "metal": "Cu", "atoms": 5, "substrate": "bare rutile TiO₂(110)", "series": ["Cu clusters on bare rutile TiO₂(110), by the number of atoms", "Clusters of 5 atoms on bare rutile TiO₂(110), by the metal", "Clusters of 5 Cu atoms, by the substrate"], "slab": "The slab was cut from the bulk crystal, with 3 trilayers, of which the lowest is held. Its back has split water, which stands in for the crystal below. Its cell has 126 atoms. Binding on this face swings with the number of layers. The slab's highest filled level lies in its lower half, about 0.3 eV inside the upper half's gap.", "method": "Plane-wave PAW DFT, with a dipole correction, a 2×2 k-mesh and 0.03 eV of Gaussian smearing, from which the energies are extrapolated to none. r²SCAN+rVV10 (cutoff 570 eV) chose the structures. PBEsol (510 eV) and rev-vdW-DF2 (510 eV) relaxed those again wherever they give a value, with no wider search. All are on r²SCAN+rVV10's lattice. In the DFT code each final energy had a search for lower electronic states with collinear spins, which doesn't try every magnetic order. There is no spin–orbit, zero-point or thermal term, and no vibrations were calculated. The free atom is in each method's lowest state, which needn't be the real atom's.", "search": "The learned potentials PET-MAD-S v1.6.0 and PET-OMat-S v1.0.0 (with D3) and a third one relaxed 470 random, grown and altered starts, and any that split or came within 4.3 Å of its periodic image was dropped. r²SCAN+rVV10 at 450 eV on a 1×1 k-mesh shifted off Γ began to relax 18 of their low structures, and went on with 7, of which 4 had the full settings. A potential also chose some of the relaxations' steps, but every structure here ends on DFT's own forces (at most 0.06 eV/Å, or 0.08 in the other relaxed methods).", "definitions": "A cluster is heaped if an atom sits on top of others, or stands over 1.2 Å above one and clearly further from the slab, so an upright one counts. Any other is called flat, and can be tilted, puckered or even three-dimensional. Either may be a saddle. One under which a bond of the slab has parted counts apart, as reacted. Reactions, alloying and defects weren't searched for. But for their difference, the energies are of the lower of flat and heaped, and a positive binding is a gain.", "known_errors": "This method missed our own marks against measurements. In r²SCAN+rVV10, dimers' binding on metals had a median error of 47% (0.09 eV; always guessing the measured median gives 34%), too strong in 6 of 14, with the right sign in 10 of 11 changes over 0.1 eV. Lone atoms' binding, nearly all on metals, had a median error of 26% (0.53 eV; always guessing the measured median gives 15%), too strong in 21 of 26, with the right sign in 48 of 62 changes over 0.1 eV. Whether the flat cluster of six is the lower gave the observed wetting in 50 of 59 pairs, and wrongly said 'wets' in 9 and 'does not wet' in 0, while guessing that metals alone are wetted gets 50. No nitride, silica or passivated face was among these. A search of twice the effort from another seed, on 25 random pairs of this sort, ended over 0.1 eV lower for 8 of 129 structures and as much higher for 1 (by at most 1.2 eV, or 11% of that one's binding against free atoms). It found 6 forms that the first hadn't, and missed 3. With a denser mesh (and a metal one layer thicker) or a wider sheet, the binding per atom of 12 clusters of four against free atoms moved by at most 0.09 eV (2%). Heaped less flat moved by at most 0.11 eV (10% of its mean size), but for one case whose new search missed the lowest heap, by 2.0 eV.", "doubts": ["Some of these results are doubtful; see the notes after them."], "energies_eV": {"heaped less flat, for the whole cluster (positive if flat is lower)": {"r²SCAN+rVV10": 0.68, "PBEsol": 0.54, "rev-vdW-DF2": 0.58}, "binding per atom, against lone adatoms": {"r²SCAN+rVV10": 0.8, "PBEsol": 0.67, "rev-vdW-DF2": 0.67}, "binding of the last atom, against a lone adatom": {"r²SCAN+rVV10": 1.67, "PBEsol": 1.53, "rev-vdW-DF2": 1.52}, "energy per atom over the bulk metal": {"r²SCAN+rVV10": 1.23, "PBEsol": 1.26, "rev-vdW-DF2": 1.1}, "binding per atom, against free atoms": {"r²SCAN+rVV10": 2.9, "PBEsol": 2.81, "rev-vdW-DF2": 2.5}, "binding against two clusters, of 3 and 2 atoms": {"r²SCAN+rVV10": 1.49, "PBEsol": 1.45, "rev-vdW-DF2": 1.2}}, "agreement_on_the_sign": {"heaped less flat, for the whole cluster (positive if flat is lower)": "all 3 methods agree", "binding per atom, against lone adatoms": "all 3 methods agree"}, "structures_in_r²SCAN+rVV10": {"surface_cell_ang": [[10.97, 0.0], [3.31, 10.46]], "flat": {"shape": "three-dimensional", "raised_atoms": 0, "distances_between_neighbours_ang": [2.32, 2.32, 2.32, 2.32, 2.44, 2.44], "each_atom's_nearest_in_the_slab_ang": ["O 2.01", "O 2.02, O 2.32", "O 2.01", "O 3.15, O 3.18, Ti 3.33, Ti 3.33", "O 2.02, O 2.32"], "heights_over_the_clean_slab's_highest_atom_but_H_ang": [0.84, 0.83, 0.84, 1.57, 0.83], "largest_move_of_a_slab_atom_but_H_ang": 0.23, "bader_charge_e": 1.17, "atoms'_Hirshfeld_moments_muB": [0.0, 0.0, 0.0, 0.0, 0.0], "moment_of_the_cell_muB": -0.3, "work_function_eV": 4.51, "binding_within_the_cluster_lifted_off_and_frozen_eV": 8.51, "binding_of_that_frozen_cluster_to_the_slab_eV": 6.0, "distance_to_its_periodic_image_ang": 6.6, "atoms_from_its_middle_ang": ["Cu 2.19 0.08 -0.14", "Cu -2.20 -0.11 -0.15", "Cu -0.74 -2.06 -0.14", "Cu -0.01 0.02 0.58", "Cu 0.77 2.07 -0.15"], "nearest_slab_atoms_ang": ["O 2.99 -1.57 -0.95", "O 0.59 -3.32 -0.95", "O -0.59 3.32 -0.95", "O -2.99 1.57 -0.95", "O 1.70 2.78 -2.15", "O -3.16 -0.78 -2.15", "O 3.16 0.78 -2.18", "O -1.70 -2.78 -2.18", "Ti 1.18 0.86 -2.41", "Ti -1.17 -0.86 -2.41", "O 0.73 -1.00 -2.33", "O -0.73 1.00 -2.32", "Ti 0.47 4.40 -2.12", "Ti -4.34 0.88 -2.12", "Ti 4.34 -0.88 -2.11", "Ti -0.47 -4.41 -2.11", "Ti 1.92 -2.63 -2.10", "Ti -1.92 2.62 -2.09", "O 1.65 5.23 -0.99", "O -5.49 0.00 -0.99"]}, "heaped": {"shape": "three-dimensional", "raised_atoms": 1, "distances_between_neighbours_ang": [2.29, 2.3, 2.31, 2.35, 2.44, 2.46, 2.51, 2.87], "each_atom's_nearest_in_the_slab_ang": ["O 1.93", "O 2.04, O 2.07", "O 2.05", "O 1.93", "O 3.92"], "heights_over_the_clean_slab's_highest_atom_but_H_ang": [1.01, 0.82, 0.88, 0.98, 2.65], "largest_move_of_a_slab_atom_but_H_ang": 0.33, "bader_charge_e": 1.15, "atoms'_Hirshfeld_moments_muB": [0.0, 0.0, 0.0, 0.0, 0.0], "moment_of_the_cell_muB": 0.1, "work_function_eV": 4.06, "binding_within_the_cluster_lifted_off_and_frozen_eV": 8.78, "binding_of_that_frozen_cluster_to_the_slab_eV": 5.05, "distance_to_its_periodic_image_ang": 6.6, "atoms_from_its_middle_ang": ["Cu 0.26 -1.36 -0.26", "Cu -2.08 0.30 -0.45", "Cu 0.26 1.07 -0.39", "Cu 2.32 0.06 -0.29", "Cu -0.76 -0.08 1.38"], "nearest_slab_atoms_ang": ["O 1.02 -2.83 -1.24", "O 3.43 -1.19 -1.26", "O -2.72 -0.32 -2.28", "O -0.31 1.45 -2.33", "O -2.68 2.12 -1.24", "Ti 1.69 1.33 -2.58", "O 1.12 -0.58 -2.70", "Ti -0.75 -0.44 -2.76", "O 3.59 1.26 -2.44", "O -1.27 -2.28 -2.50", "Ti -3.95 1.40 -2.41", "O -0.32 3.92 -1.25", "O -5.08 0.48 -1.27", "Ti 2.35 -2.17 -2.49", "Ti 4.77 -0.42 -2.36", "Ti -0.09 -3.91 -2.35", "Ti -1.51 3.10 -2.36"]}}, "lone_adatom": {"binding_against_the_free_atom_eV": {"r²SCAN+rVV10": 2.1, "PBEsol": 2.15, "rev-vdW-DF2": 1.83}, "in_r²SCAN+rVV10": {"each_atom's_nearest_in_the_slab_ang": ["O 1.83, O 1.84"], "heights_over_the_clean_slab's_highest_atom_but_H_ang": [1.09], "largest_move_of_a_slab_atom_but_H_ang": 0.32, "bader_charge_e": 0.78, "atoms'_Hirshfeld_moments_muB": [0.0], "moment_of_the_cell_muB": 0.5, "work_function_eV": 4.33}}, "free_atom's_unpaired_electrons": {"r²SCAN+rVV10": 1.0, "PBEsol": 1.0, "rev-vdW-DF2": 1.0, "HSE06+D3(BJ)": 1.0}, "bulk_metal_cohesive_energy_eV": {"r²SCAN+rVV10": 4.14, "PBEsol": 4.08, "rev-vdW-DF2": 3.6}, "clean_slab_in_r²SCAN+rVV10": {"band_edges_from_the_vacuum_on_a_2x2_mesh_through_Gamma_eV": [-7.53, -5.3]}, "other_runs": "Those of the lone adatom, the clean slab and the other references are in this pair's record of two atoms, and each smaller cluster's in its own.", "notes_on_the_results": {"doubts": ["The program questioned the state or energy of the lone adatom in HSE06+D3(BJ) (excitonic_instability), the heaped cluster of 4 in rev-vdW-DF2 (unconfirmed_state) and the heaped cluster of 4 in HSE06+D3(BJ) (excitonic_instability)."]}, "run_times": ["relaxations with a learned potential, and not DFT, 5 runs (131 atoms): 1 to 35 s each on one shared H100.", "search for a cluster's structures on the learned potential PET-MAD-S v1.6.0 (131 atoms): 1,167 s on 8 vCPUs (AMD EPYC).", "search for a cluster's structures on the learned potential PET-OMat-S v1.0.0 (131 atoms): 874 s on 8 vCPUs (AMD EPYC).", "r²SCAN+rVV10 points of a first look at a cluster, in the DFT code, 10 runs (131 atoms): 121 to 549 s each on 8 vCPUs (AMD EPYC, Intel Xeon).", "r²SCAN+rVV10 points of a first look at a cluster (first steps chosen on PET-MAD-S v1.6.0, corrected to them), in the DFT code, 4 runs (131 atoms): 253 to 390 s each on 8 vCPUs (AMD EPYC, Intel Xeon).", "r²SCAN+rVV10 points of a first look at a cluster (first steps chosen on PET-OMat-S v1.0.0, corrected to them), in the DFT code, 4 runs (131 atoms): 181 to 237 s each on 8 vCPUs (AMD EPYC, Intel Xeon).", "r²SCAN+rVV10 points that relax a cluster (first steps chosen on PET-MAD-S v1.6.0, corrected to them), in the DFT code (131 atoms): 301 s on 8 vCPUs (AMD EPYC).", "r²SCAN+rVV10 points that relax a cluster, in the DFT code, 4 runs (131 atoms): 618 to 2,152 s each on 8 vCPUs (AMD EPYC, Intel Xeon).", "r²SCAN+rVV10 points that relax a cluster (first steps chosen on PET-OMat-S v1.0.0, corrected to them), in the DFT code (131 atoms): 823 s on 8 vCPUs (Intel Xeon).", "r²SCAN+rVV10 points that relax a cluster, with the search for lower states (first steps chosen on PET-OMat-S v1.0.0, corrected to them), in the DFT code (131 atoms): 648 s on 16 vCPUs (AMD EPYC).", "r²SCAN+rVV10 points that relax a cluster, with the search for lower states, in the DFT code, 4 runs (131 atoms): 895 to 2,311 s each on 16 vCPUs (AMD EPYC, Intel Xeon).", "PBEsol points that relax a cluster, with the search for lower states (first steps chosen on PET-OMat-S v1.0.0, corrected to them), in the DFT code (131 atoms): 556 s on 16 vCPUs (Intel Xeon).", "rev-vdW-DF2 points that relax a cluster, with the search for lower states (first steps chosen on PET-OMat-S v1.0.0, corrected to them), in the DFT code (131 atoms): 410 s on 16 vCPUs (AMD EPYC).", "r²SCAN+rVV10 single points of a cluster lifted off its slab, with the search for lower states, in the DFT code, 2 runs (5 atoms): 72 to 103 s each on 8 vCPUs (AMD EPYC, Intel Xeon).", "PBEsol points that relax a cluster, with the search for lower states, in the DFT code (131 atoms): 704 s on 16 vCPUs (AMD EPYC).", "rev-vdW-DF2 points that relax a cluster, with the search for lower states, in the DFT code (131 atoms): 409 s on 16 vCPUs (AMD EPYC)."]}